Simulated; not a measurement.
{"material": "V", "structure_type": "bcc", "space_group": "Im-3m (229)", "method": "Plane-wave PAW DFT, on a perfect, fully ordered crystal. r²SCAN, PBEsol and RPBE each relaxed it at 0 K within its space group, and searched its primitive cell for a lower electronic or magnetic state. Each keeps its own lattice. The main method is r²SCAN, whose lattice and moments any further method takes, with no such search. Spin–orbit coupling is left out unless it's named. The values are thermal means at 295 K over the interpolated bands' Fermi surface, of both spins. ρλ is the resistivity times the mean free path if every state has the same path, and at equal specularity and reflection a lower one usually means that walls and grain boundaries cost less. Its mean is that of the mean conductivity. The ballistic conductance is per area of the named plane. Sheets are counted in the double-zone scheme where the space group sticks bands together. A separate HSE06 run did search for a lower state, and the doubts give its result. These values have no lab check of their own.", "conventional_cell_by_method": {"r²SCAN": {"a_A": 2.9824}, "PBEsol": {"a_A": 2.9587}, "RPBE": {"a_A": 3.0211}}, "primitive_cell_in_r²SCAN": {"vectors_A": [[-1.4912, 1.4912, 1.4912], [1.4912, -1.4912, 1.4912], [1.4912, 1.4912, -1.4912]], "fractional_sites": [["V", 0.0, 0.0, 0.0]]}, "doubts": ["Some of these results are doubtful; see the notes after them."], "by_method": {"r²SCAN": {"rho_lambda_1e-16_ohm_m2": 3.52, "ballistic_conductance_1e15_S_m2": {"(001)": 2.19, "(110)": 2.1, "(111)": 2.1, "mean over all planes": 2.13}, "area_of_both_spins_per_A2": 86.8, "mean_speed_1e5_m_s": 4.84, "states_per_eV_and_atom": 1.67}, "PBEsol": {"rho_lambda_1e-16_ohm_m2": 3.37, "ballistic_conductance_1e15_S_m2": {"(001)": 2.28, "(110)": 2.2, "(111)": 2.2, "mean over all planes": 2.22}, "area_of_both_spins_per_A2": 90.6, "mean_speed_1e5_m_s": 4.88, "states_per_eV_and_atom": 1.71}, "RPBE": {"rho_lambda_1e-16_ohm_m2": 3.59, "ballistic_conductance_1e15_S_m2": {"(001)": 2.15, "(110)": 2.07, "(111)": 2.07, "mean over all planes": 2.09}, "area_of_both_spins_per_A2": 85.2, "mean_speed_1e5_m_s": 4.51, "states_per_eV_and_atom": 1.84}, "r²SCAN with spin–orbit coupling": {"rho_lambda_1e-16_ohm_m2": 3.52, "ballistic_conductance_1e15_S_m2": {"(001)": 2.19, "(110)": 2.11, "(111)": 2.11, "mean over all planes": 2.13}, "area_of_both_spins_per_A2": 87.0, "mean_speed_1e5_m_s": 4.84, "states_per_eV_and_atom": 1.67}, "LAK": {"rho_lambda_1e-16_ohm_m2": 3.65, "ballistic_conductance_1e15_S_m2": {"(001)": 2.12, "(110)": 2.02, "(111)": 2.03, "mean over all planes": 2.05}, "area_of_both_spins_per_A2": 83.7, "mean_speed_1e5_m_s": 4.79, "states_per_eV_and_atom": 1.59}, "TASK": {"rho_lambda_1e-16_ohm_m2": 3.58, "ballistic_conductance_1e15_S_m2": {"(001)": 2.16, "(110)": 2.07, "(111)": 2.07, "mean over all planes": 2.1}, "area_of_both_spins_per_A2": 85.5, "mean_speed_1e5_m_s": 5.09, "states_per_eV_and_atom": 1.55}, "HSE06": {"rho_lambda_1e-16_ohm_m2": 3.59, "ballistic_conductance_1e15_S_m2": {"(001)": 2.16, "(110)": 2.06, "(111)": 2.06, "mean over all planes": 2.09}, "area_of_both_spins_per_A2": 85.2, "mean_speed_1e5_m_s": 5.86, "states_per_eV_and_atom": 1.31}}, "mean_rho_lambda": {"range_across_methods_as_percent_of_their_mean": 7.9, "over_copper's_in_the_same_functional": {"r²SCAN": 0.536, "PBEsol": 0.517, "RPBE": 0.518, "r²SCAN with spin–orbit coupling": 0.534, "LAK": 0.554, "TASK": 0.544, "HSE06": 0.545}}, "sheets_in_r²SCAN_at_0_K_with_at_least_1_percent_of_the_area": [{"copies": 1, "form": "open", "percent_of_the_area": 47.0, "mean_speed_1e5_m_s": 4.55}, {"copies": 1, "form": "closed, around holes", "percent_of_the_area": 15.0, "mean_speed_1e5_m_s": 3.55}, {"copies": 6, "form": "closed, around holes", "percent_of_the_area": 37.0, "mean_speed_1e5_m_s": 5.74}], "percent_of_the_projected_states_within_0.1_eV_of_the_Fermi_level_in_r²SCAN": {"V s": 8, "V p": 5, "V d": 87}, "notes_on_the_results": {"doubts": ["In HSE06 the program warned of a possible lower state, with a gap or unpaired spins, though true metals can get that warning too. A search of the primitive cell found one 37 meV an atom lower, with moments of up to 0.72 µB. All other HSE06 values here are of the higher state. In HSE06 the lower one's mean ρλ is 5.11e-16 Ω m², or 1.42 times the higher one's. Hybrids tend to overstate metals' magnetism, and no finer mesh was tried, so the real crystal may have no such state."]}, "run_times": ["r²SCAN relaxation of the crystal, with a search for lower electronic states, in the DFT code (1 atoms): 33 s on 16 vCPUs (AMD EPYC).", "PBEsol relaxation of the crystal, with a search for lower electronic states, in the DFT code (1 atoms): 19 s on 32 vCPUs (AMD EPYC).", "RPBE relaxation of the crystal, with a search for lower electronic states, in the DFT code (1 atoms): 25 s on 32 vCPUs (AMD EPYC).", "r²SCAN Fermi surface, in the DFT code (1 atoms): 10 s on 16 vCPUs (AMD EPYC).", "PBEsol Fermi surface, in the DFT code (1 atoms): 9 s on 16 vCPUs (AMD EPYC).", "RPBE Fermi surface, in the DFT code (1 atoms): 7 s on 16 vCPUs (AMD EPYC).", "r²SCAN with spin–orbit coupling Fermi surface, in the DFT code (1 atoms): 10 s on 16 vCPUs (AMD EPYC).", "LAK Fermi surface, in the DFT code (1 atoms): 7 s on 16 vCPUs (AMD EPYC).", "TASK Fermi surface, in the DFT code (1 atoms): 8 s on 16 vCPUs (AMD EPYC).", "HSE06 Fermi surface, in the DFT code (1 atoms): 9 s on 16 vCPUs (AMD EPYC).", "HSE06 Fermi surface after a search for lower electronic states, in the DFT code (1 atoms): 67 s on 16 vCPUs (AMD EPYC)."]}